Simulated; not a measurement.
{"subject": "Diffusion of F as an interstitial, or on a site beside an interstitial N atom, along the (11-22) twin boundary of TaN (WC type)", "series": ["Interstitials diffusing along the (11-22) twin boundary of TaN (WC type), in which the moving element changes", "Diffusion of F as an interstitial, or on a site beside an interstitial N atom, along grain boundaries of TaN (WC type), in which the boundary changes"], "method": "Plane-wave PAW r²SCAN, at a cutoff of 570 eV, with no spin–orbit coupling, zero-point energy, tunnelling or entropy. The periodic cell has 208 sites and one defect, 9.7 Å from its images. Its size is fixed, as are the atoms at its second boundary, 14.3 Å away. The perfect crystal's cell has 128 sites, and meshes that are about as dense. The perfect crystal's lowest form was also relaxed in r²SCAN in a cell of 432 sites. That changes its lowest energy by -0.15 eV in r²SCAN, and the segregation energies count from there. PBEsol and RPBE take r²SCAN's change. The perfect crystal's barriers are still the smaller cell's. A learned potential proposed the defect's forms and the hops between them, some of several atoms at once, within about 4.5 Å of the boundary. An optimiser of ours then relaxed on r²SCAN's forces the forms that might be lowest, and the forms and saddles of the lowest routes, aiming at 0.03 eV/Å, on 4 k-points and with a Gaussian smearing of 0.25 eV. Those runs had no spin. It passed by those of the host's hops that the potential, corrected by the case's DFT results, put about 0.3 eV or more under their route's top. Hops in which atoms pass from site to site in a ring round the cell were left out. Each relaxed hop was traced from end to end, in steps that move no atom by more than about 1 Å, so a short one may have no points but its ends and its top. No frequencies were calculated. Each energy is a single point on 24 k-points, with a search for lower electronic states, extrapolated from a smearing of 0.15 eV. There the program solves a few k-points and interpolates to the rest, and the search's trials take a coarser mesh. The other methods are such single points on r²SCAN's deciding structures, on 24 k-points, scaled to their own volume of TaN: PBEsol (510 eV, lengths × 0.9954) and RPBE (510 eV, lengths × 1.0098). Lengths, charges and moments are r²SCAN's. A route is a chain of hops that carries F on without end, at least partly along the named direction, and its migration barrier is its highest point over that defect's lowest form. A guest and its vacancy or extra atom travel together, within about half the cell's width, so routes on which they part are left out. Of the host's atoms only N was sent from site to site, so forms and routes with antisites weren't sought, though any that turned up count. They could raise or lower the barrier. Each migration barrier counts from the lowest state in its own cell, so where the boundary binds the mover it can have a higher one than the crystal and still carry more.", "known_errors": "In random cases without a gap, a second search, twice as hard and on another potential, changed the easiest direction's value by 0.03 eV on average (2% of the mean value), and by over 0.1 eV in 4 of 32, and the other direction's by 0.02 eV on average (1% of the mean value), and by over 0.1 eV in 3 of 32. In tests, mostly of metals' grain boundaries, a new search in a cell of about twice the area changed the easiest direction's value by 0.15 eV on average (8% of the mean value), and by over 0.1 eV in 7 of 12, and the other direction's by 0.13 eV on average (6% of the mean value), and by over 0.1 eV in 3 of 11. One ordered boundary or interface at 0 K isn't a real one, which is more disordered and has many routes. ", "lab_check": "Too few measurements could be compared to pass or fail our migration barriers in conducting compounds. The mean error of r²SCAN was 1.56 eV for 3 loosely measured activation energies of guests in films of TiN (205% of their size, with all of ours too high). Such measurements disagree widely, and a film may have open gaps between its grains.", "clean_boundary": {"method": "r²SCAN", "crystal": "WC type", "disorientation_deg": 103.69, "energy_J_m2": 2.874, "excess_volume_A": 0.91, "work_of_separation_J_m2": 3.83, "roomiest_hole_radius_A": 2.39, "roomiest_hole_radius_in_the_bulk_A": 1.84, "repeat_in_coincidence_cells": 1, "found_by": "A search of 1,150 trials on interatomic potentials, ranked by the learned PET-MAD, varied the grains' slide, the boundary's number of atoms and its repeat, at the crystal's composition. r²SCAN relaxed the lowest candidates, and this is the lowest of those that ended soundly, or the simplest that ties with it."}, "in_the_perfect_crystal": [{"defect": "F as an interstitial, or on a site beside an interstitial N atom", "searched": {"PET-MAD": {"starts": 94, "forms": 19, "paths": 41}, "r²SCAN": {"forms": 1, "paths": 1}}, "forms": [{"form": "A", "F": {"neighbours_A": {"Ta": [1.91, 1.91, 1.91], "N": [2.32, 2.32, 2.32, 2.32, 2.32, 2.32]}, "next_atom_beyond_those_A": 3.35, "Voronoi_volume_A3": 8.2, "from_the_nearest_N_site_A": 2.23, "Bader_charge_e": -0.74}, "over_the_lowest_form_eV": {"r²SCAN": 0.0}}], "main_hops": [{"hop": 1, "between_forms": ["A", "A"], "atoms_that_move_A": [["F", 2.88]], "F_at_the_top": {"neighbours_A": {"N": [2.01, 2.01, 2.01], "Ta": [2.26, 2.26, 2.26, 2.26, 2.26, 2.26]}, "next_atom_beyond_those_A": 3.33, "Voronoi_volume_A3": 8.2, "Bader_charge_e": -0.85, "moment_muB": 0.04}, "top_over_its_two_ends_eV": {"r²SCAN": [3.85, 3.85]}, "top_over_the_lowest_form_eV": {"r²SCAN": 3.85}}], "lowest_route_in_any_direction": {"hops_in_a_repeat": 1, "repeat_A": 2.88, "highest_hop": 1, "migration_barrier_eV": {"r²SCAN": 3.85, "PBEsol": 3.27, "RPBE": 3.36}}}], "at_the_boundary": [{"defect": "F as an interstitial, or on a site beside an interstitial N atom", "searched": {"PET-MAD": {"starts": 171, "forms": 84, "paths": 426}, "r²SCAN": {"forms": 6, "paths": 8, "further_tops_looked_at": 7}}, "forms": [{"form": "A", "F": {"height_A": 0.23, "neighbours_A": {"Ta": [2.03, 2.1]}, "next_atom_beyond_those_A": 2.48, "Voronoi_volume_A3": 14.9, "from_the_nearest_N_site_A": 2.44, "Bader_charge_e": -0.8, "moment_muB": 0.01}, "over_the_lowest_form_eV": {"r²SCAN": 0.0}}, {"form": "B", "F": {"height_A": 0.24, "neighbours_A": {"Ta": [2.03, 2.09]}, "next_atom_beyond_those_A": 2.47, "Voronoi_volume_A3": 14.6, "from_the_nearest_N_site_A": 2.46, "Bader_charge_e": -0.79, "moment_muB": 0.0}, "host_atoms_well_off_their_sites": 1, "over_the_lowest_form_eV": {"r²SCAN": 1.7}}, {"form": "C", "F": {"height_A": 0.29, "neighbours_A": {"Ta": [2.08, 2.13]}, "next_atom_beyond_those_A": 2.58, "Voronoi_volume_A3": 16.0, "from_the_nearest_N_site_A": 2.55, "Bader_charge_e": -0.83, "moment_muB": 0.0}, "host_atoms_well_off_their_sites": 2, "over_the_lowest_form_eV": {"r²SCAN": 2.84}}], "main_hops": [{"hop": 1, "between_forms": ["A", "A"], "atoms_that_move_A": [["F", 2.2]], "F_at_the_top": {"height_A": 0.03, "neighbours_A": {"Ta": [2.29, 2.37, 2.59, 2.76, 2.82, 2.82], "N": [2.5, 2.52, 2.56, 2.83, 2.83, 3.01]}, "next_atom_beyond_those_A": 3.38, "Voronoi_volume_A3": 14.3, "Bader_charge_e": -0.84, "moment_muB": 0.0}, "top_over_its_two_ends_eV": {"r²SCAN": [0.36, 0.36]}, "top_over_the_lowest_form_eV": {"r²SCAN": 0.36}}, {"hop": 2, "between_forms": ["B", "C"], "atoms_that_move_A": [["F", 4.86], ["Ta", 1.09]], "F_at_the_top": {"height_A": 0.93, "neighbours_A": {"Ta": [2.15, 2.23, 2.42, 2.46], "N": [2.46, 2.47, 2.64]}, "next_atom_beyond_those_A": 3.15, "Voronoi_volume_A3": 14.9, "Bader_charge_e": -0.85, "moment_muB": 0.01}, "top_over_its_two_ends_eV": {"r²SCAN": [1.88, 0.73]}, "top_over_the_lowest_form_eV": {"r²SCAN": 3.57}}], "lowest_route_along_[1-100]": {"hops_in_a_repeat": 5, "repeat_A": {"[1-100]": 5.09, "[11-2-3]": 0.0}, "highest_hop": 2, "migration_barrier_eV": {"r²SCAN": 3.57, "PBEsol": 3.56, "RPBE": 3.18}}, "lowest_route_along_[11-2-3]": {"hops_in_a_repeat": 2, "repeat_A": {"[1-100]": 0.0, "[11-2-3]": 4.12}, "highest_hop": 1, "migration_barrier_eV": {"r²SCAN": 0.36, "PBEsol": 0.32, "RPBE": 0.35}}}], "result": {"in the perfect crystal": {"migration_barrier_eV": {"r²SCAN": 3.85, "PBEsol": 3.27, "RPBE": 3.36}}, "along [1-100]": {"migration_barrier_eV": {"r²SCAN": 3.57, "PBEsol": 3.56, "RPBE": 3.18}}, "along [11-2-3]": {"migration_barrier_eV": {"r²SCAN": 0.36, "PBEsol": 0.32, "RPBE": 0.35}}, "segregation_energy_eV_negative_if_bound": {"r²SCAN": -4.64, "PBEsol": -4.68, "RPBE": -4.51}, "easiest_top_over_the_lowest_state_in_the_perfect_crystal_eV": {"r²SCAN": -4.27, "PBEsol": -4.35, "RPBE": -4.16}, "easiest_direction_less_the_perfect_crystal_eV": {"r²SCAN": -3.49, "PBEsol": -2.95, "RPBE": -3.02}, "agreement": "The methods agree on the sign. In r²SCAN, PBEsol and RPBE the migration barrier is lower along the boundary. They span 0.54 eV, or 15% of the largest.", "with_the_segregation_energy_counted": {"about": "That difference plus the segregation energy is the change in the activation energy of the flux that this defect carries, while it's dilute and in equilibrium with the perfect crystal. A strongly bound one soon fills its sites, and then gains less. Another defect may carry more.", "easiest_direction_less_the_perfect_crystal_eV": {"r²SCAN": -8.13, "PBEsol": -7.62, "RPBE": -7.53}, "agreement": "The methods agree on the sign. In r²SCAN, PBEsol and RPBE that flux has a lower activation energy along the boundary. They span 0.60 eV, or 7% of the largest."}, "log10_rates": {"about": "The common logarithm of (kT/h) exp(−E/kT), per second, with that migration barrier as E. The prefactor is assumed, and entropies and correlation are left out, so it may be off by a few powers of ten. It's for a defect that is already there.", "at_100_C": {"easiest direction": {"r²SCAN": 8.0, "PBEsol": 8.6, "RPBE": 8.2, "spread": 0.6}, "perfect crystal": {"r²SCAN": -39.1, "PBEsol": -31.3, "RPBE": -32.5, "spread": 7.8}}, "at_400_C": {"easiest direction": {"r²SCAN": 10.5, "PBEsol": 10.8, "RPBE": 10.5, "spread": 0.3}, "perfect crystal": {"r²SCAN": -15.7, "PBEsol": -11.3, "RPBE": -12.0, "spread": 4.4}}}}, "structures": {"of": "F as an interstitial, or on a site beside an interstitial N atom, at the boundary, relaxed in r²SCAN", "cell_A": [[5.0862, 8.2328, 0.0], [-5.0862, 8.2328, 0.0], [0.0, 0.0, 28.5734]], "boundary_at_z_A": 14.29, "symbols": "Ta Ta Ta Ta Ta Ta Ta Ta Ta Ta Ta Ta Ta Ta Ta Ta N N N N N N N N Ta Ta Ta Ta Ta Ta Ta Ta Ta Ta Ta Ta Ta Ta Ta Ta Ta Ta Ta Ta Ta Ta Ta Ta Ta Ta Ta Ta Ta Ta Ta Ta Ta Ta Ta Ta Ta Ta Ta Ta Ta Ta Ta Ta Ta Ta Ta Ta Ta Ta Ta Ta Ta Ta Ta Ta Ta Ta Ta Ta Ta Ta Ta Ta Ta Ta Ta Ta Ta Ta Ta Ta Ta Ta Ta Ta Ta Ta Ta Ta Ta Ta Ta Ta Ta Ta Ta Ta N N N N N N N N N N N N N N N N N N N N N N N N N N N N N N N N N N N N N N N N N N N N N N N N N N N N N N N N N N N N N N N N N N N N N N N N N N N N N N N N N N N N N N N N N N N N N N N N F", "lowest_form_A": [[1.9, 0.88, 0.98], [4.6, 1.99, 1.97], [0.49, 4.05, 26.61], [3.19, 2.94, 27.6], [1.9, 5.0, 0.98], [4.6, 6.11, 1.97], [0.49, 8.16, 26.61], [3.19, 7.05, 27.6], [1.9, 9.11, 0.98], [4.6, 10.22, 1.97], [0.49, 12.28, 26.61], [3.19, 11.17, 27.6], [1.9, 13.23, 0.98], [4.6, 14.34, 1.97], [0.49, 16.4, 26.61], [3.19, 15.29, 27.6], [2.83, 2.82, 1.04], [2.25, 0.76, 27.53], [2.83, 6.94, 1.04], [2.25, 4.88, 27.53], [2.83, 11.05, 1.04], [2.25, 8.99, 27.53], [2.83, 15.17, 1.04], [2.25, 13.11, 27.53], [2.03, 2.99, 3.02], [4.58, 4.07, 4.05], [2.04, 0.99, 5.08], [4.58, 2.04, 6.1], [2.03, 3.09, 7.13], [4.57, 0.02, 8.16], [2.03, 1.07, 9.18], [4.58, 2.11, 10.21], [2.02, 3.18, 11.25], [4.56, 0.07, 12.21], [1.89, 1.18, 13.31], [3.18, 3.24, 15.27], [0.51, 2.13, 16.26], [3.07, 1.12, 17.32], [0.51, 0.05, 18.35], [3.05, 3.12, 19.38], [0.51, 2.07, 20.41], [3.05, 1.03, 21.44], [0.51, 4.1, 22.47], [3.05, 3.05, 23.49], [0.5, 2.01, 24.53], [3.06, 0.93, 25.55], [2.03, 7.11, 3.02], [4.58, 8.18, 4.05], [2.04, 5.11, 5.08], [4.58, 6.16, 6.11], [2.03, 7.2, 7.14], [4.58, 4.14, 8.16], [2.04, 5.18, 9.19], [4.58, 6.22, 10.23], [2.03, 7.3, 11.25], [4.59, 4.17, 12.32], [1.91, 5.28, 13.3], [3.2, 7.36, 15.26], [0.48, 6.22, 16.29], [3.06, 5.25, 17.32], [0.51, 4.16, 18.35], [3.05, 7.24, 19.38], [0.51, 6.19, 20.41], [3.05, 5.14, 21.44], [0.51, 8.21, 22.47], [3.05, 7.16, 23.49], [0.5, 6.12, 24.53], [3.06, 5.05, 25.55], [2.03, 11.22, 3.02], [4.58, 12.3, 4.05], [2.04, 9.22, 5.08], [4.58, 10.27, 6.11], [2.03, 11.32, 7.14], [4.57, 8.25, 8.17], [2.04, 9.3, 9.19], [4.58, 10.34, 10.23], [2.03, 11.42, 11.25], [4.58, 8.3, 12.32], [1.95, 9.48, 13.28], [3.2, 11.47, 15.27], [0.51, 10.38, 16.29], [3.07, 9.36, 17.33], [0.51, 8.28, 18.36], [3.05, 11.36, 19.39], [0.51, 10.31, 20.41], [3.05, 9.26, 21.44], [0.51, 12.33, 22.47], [3.05, 11.28, 23.49], [0.5, 10.24, 24.53], [3.06, 9.16, 25.55], [2.03, 15.34, 3.02], [4.58, 16.42, 4.05], [2.04, 13.34, 5.08], [4.58, 14.39, 6.11], [2.03, 15.44, 7.14], [4.58, 12.37, 8.16], [2.04, 13.42, 9.19], [4.58, 14.46, 10.22], [2.01, 15.53, 11.25], [4.6, 12.43, 12.32], [1.89, 13.52, 13.31], [3.16, 15.55, 15.29], [0.49, 14.48, 16.26], [3.06, 13.47, 17.33], [0.5, 12.4, 18.35], [3.05, 15.47, 19.39], [0.51, 14.43, 20.41], [3.05, 13.38, 21.44], [0.51, 16.45, 22.47], [3.05, 15.4, 23.49], [0.5, 14.36, 24.53], [3.06, 13.28, 25.55], [0.36, 3.99, 2.12], [2.88, 0.92, 3.0], [0.32, 2.0, 4.05], [2.88, 3.04, 5.08], [0.34, 4.1, 6.11], [2.88, 1.03, 7.13], [0.34, 2.08, 8.16], [2.88, 3.13, 9.19], [0.32, 0.06, 10.23], [2.87, 1.12, 11.26], [0.36, 2.19, 12.16], [2.83, 3.34, 13.24], [2.28, 1.28, 15.33], [4.72, 0.1, 16.44], [2.21, 3.19, 17.3], [4.77, 2.12, 18.35], [2.21, 1.07, 19.38], [4.75, 0.02, 20.41], [2.2, 3.09, 21.44], [4.75, 2.04, 22.47], [2.21, 0.98, 23.49], [4.76, 4.06, 24.53], [2.2, 2.98, 25.57], [4.72, 1.93, 26.46], [0.36, 8.1, 2.12], [2.88, 5.04, 3.0], [0.32, 6.12, 4.05], [2.88, 7.16, 5.08], [0.34, 8.21, 6.1], [2.88, 5.15, 7.14], [0.34, 6.19, 8.16], [2.88, 7.25, 9.19], [0.33, 4.17, 10.23], [2.88, 5.24, 11.28], [0.36, 6.31, 12.16], [2.81, 7.45, 13.25], [2.24, 5.44, 15.32], [4.73, 4.25, 16.42], [2.21, 7.31, 17.3], [4.76, 6.23, 18.35], [2.21, 5.19, 19.38], [4.75, 4.14, 20.41], [2.2, 7.2, 21.44], [4.75, 6.15, 22.47], [2.21, 5.1, 23.49], [4.76, 8.18, 24.53], [2.2, 7.1, 25.57], [4.72, 6.04, 26.46], [0.36, 12.22, 2.12], [2.88, 9.16, 3.0], [0.32, 10.23, 4.05], [2.88, 11.28, 5.08], [0.34, 12.33, 6.11], [2.88, 9.26, 7.14], [0.34, 10.31, 8.16], [2.88, 11.36, 9.19], [0.33, 8.29, 10.2], [2.89, 9.37, 11.27], [0.36, 10.4, 12.16], [2.84, 11.57, 13.24], [2.28, 9.56, 15.34], [4.74, 8.37, 16.42], [2.21, 11.43, 17.31], [4.77, 10.34, 18.35], [2.21, 9.31, 19.39], [4.75, 8.25, 20.41], [2.2, 11.32, 21.44], [4.75, 10.27, 22.47], [2.21, 9.22, 23.49], [4.76, 12.29, 24.53], [2.2, 11.21, 25.57], [4.72, 10.16, 26.46], [0.36, 16.34, 2.12], [2.88, 13.27, 3.0], [0.32, 14.35, 4.05], [2.88, 15.39, 5.08], [0.34, 16.45, 6.11], [2.88, 13.38, 7.14], [0.34, 14.43, 8.17], [2.88, 15.48, 9.18], [0.32, 12.41, 10.23], [2.88, 13.48, 11.28], [0.35, 14.52, 12.17], [2.82, 15.71, 13.24], [2.24, 13.63, 15.34], [4.73, 12.47, 16.43], [2.2, 15.54, 17.3], [4.76, 14.46, 18.36], [2.21, 13.42, 19.39], [4.75, 12.37, 20.41], [2.2, 15.44, 21.44], [4.75, 14.39, 22.47], [2.21, 13.33, 23.49], [4.76, 16.41, 24.53], [2.2, 15.33, 25.57], [4.72, 14.28, 26.46], [5.4, 0.18, 14.06]], "top_of_the_easiest_route_A": [[1.9, 0.88, 0.98], [4.6, 1.99, 1.97], [0.49, 4.05, 26.61], [3.19, 2.94, 27.6], [1.9, 5.0, 0.98], [4.6, 6.11, 1.97], [0.49, 8.16, 26.61], [3.19, 7.05, 27.6], [1.9, 9.11, 0.98], [4.6, 10.22, 1.97], [0.49, 12.28, 26.61], [3.19, 11.17, 27.6], [1.9, 13.23, 0.98], [4.6, 14.34, 1.97], [0.49, 16.4, 26.61], [3.19, 15.29, 27.6], [2.83, 2.82, 1.04], [2.25, 0.76, 27.53], [2.83, 6.94, 1.04], [2.25, 4.88, 27.53], [2.83, 11.05, 1.04], [2.25, 8.99, 27.53], [2.83, 15.17, 1.04], [2.25, 13.11, 27.53], [2.03, 2.99, 3.03], [4.59, 4.06, 4.05], [2.05, 0.98, 5.08], [4.59, 2.03, 6.11], [2.05, 3.08, 7.14], [4.59, 0.01, 8.17], [2.06, 1.06, 9.2], [4.61, 2.09, 10.24], [2.05, 3.17, 11.25], [4.61, 0.02, 12.32], [1.92, 1.18, 13.31], [3.16, 3.23, 15.27], [0.48, 2.15, 16.25], [3.03, 1.14, 17.33], [0.48, 0.06, 18.34], [3.03, 3.14, 19.38], [0.49, 2.09, 20.4], [3.04, 1.04, 21.43], [0.5, 4.11, 22.46], [3.04, 3.05, 23.49], [0.5, 2.01, 24.52], [3.06, 0.94, 25.55], [2.03, 7.1, 3.03], [4.59, 8.18, 4.05], [2.05, 5.1, 5.08], [4.59, 6.15, 6.11], [2.05, 7.2, 7.14], [4.59, 4.12, 8.17], [2.06, 5.17, 9.19], [4.61, 6.21, 10.23], [2.05, 7.28, 11.25], [4.62, 4.16, 12.32], [1.94, 5.27, 13.29], [3.22, 7.38, 15.26], [0.43, 6.28, 16.24], [3.03, 5.26, 17.31], [0.49, 4.18, 18.34], [3.03, 7.26, 19.37], [0.49, 6.2, 20.4], [3.04, 5.16, 21.43], [0.5, 8.22, 22.46], [3.04, 7.17, 23.49], [0.5, 6.13, 24.52], [3.06, 5.05, 25.55], [2.03, 11.22, 3.03], [4.59, 12.29, 4.05], [2.05, 9.22, 5.08], [4.59, 10.27, 6.11], [2.05, 11.31, 7.14], [4.59, 8.24, 8.17], [2.06, 9.29, 9.19], [4.61, 10.33, 10.23], [2.05, 11.4, 11.25], [4.61, 8.29, 12.31], [1.97, 9.43, 13.3], [3.17, 11.49, 15.26], [0.47, 10.38, 16.26], [3.04, 9.38, 17.32], [0.48, 8.3, 18.34], [3.03, 11.37, 19.38], [0.49, 10.32, 20.4], [3.04, 9.27, 21.43], [0.5, 12.34, 22.46], [3.04, 11.29, 23.49], [0.5, 10.24, 24.52], [3.06, 9.17, 25.55], [2.03, 15.34, 3.03], [4.59, 16.41, 4.05], [2.05, 13.33, 5.08], [4.59, 14.38, 6.11], [2.05, 15.43, 7.14], [4.59, 12.36, 8.17], [2.06, 13.41, 9.19], [4.6, 14.44, 10.22], [2.05, 15.52, 11.26], [4.62, 12.4, 12.32], [1.92, 13.51, 13.31], [3.08, 15.59, 15.3], [0.47, 14.5, 16.25], [3.04, 13.48, 17.33], [0.48, 12.41, 18.34], [3.03, 15.49, 19.38], [0.49, 14.44, 20.4], [3.04, 13.39, 21.43], [0.5, 16.45, 22.46], [3.04, 15.4, 23.49], [0.5, 14.36, 24.52], [3.06, 13.28, 25.55], [0.36, 3.98, 2.12], [2.89, 0.92, 3.0], [0.33, 2.0, 4.05], [2.89, 3.04, 5.08], [0.35, 4.09, 6.11], [2.9, 1.02, 7.14], [0.36, 2.07, 8.17], [2.9, 3.12, 9.2], [0.35, 0.04, 10.23], [2.91, 1.11, 11.29], [0.38, 2.17, 12.16], [2.86, 3.34, 13.24], [2.23, 1.29, 15.34], [4.66, 0.14, 16.43], [2.18, 3.21, 17.3], [4.74, 2.13, 18.34], [2.18, 1.08, 19.38], [4.73, 0.03, 20.4], [2.19, 3.1, 21.43], [4.73, 2.05, 22.46], [2.19, 0.99, 23.49], [4.75, 4.06, 24.52], [2.2, 2.98, 25.57], [4.72, 1.93, 26.45], [0.36, 8.1, 2.12], [2.89, 5.04, 3.0], [0.33, 6.11, 4.05], [2.89, 7.15, 5.08], [0.35, 8.21, 6.11], [2.9, 5.14, 7.14], [0.36, 6.18, 8.17], [2.9, 7.24, 9.19], [0.35, 4.16, 10.23], [2.91, 5.24, 11.27], [0.38, 6.26, 12.13], [2.89, 7.45, 13.23], [2.25, 5.46, 15.31], [4.7, 4.25, 16.41], [2.18, 7.33, 17.27], [4.73, 6.24, 18.34], [2.19, 5.2, 19.37], [4.73, 4.15, 20.4], [2.19, 7.21, 21.43], [4.73, 6.16, 22.46], [2.19, 5.11, 23.49], [4.75, 8.18, 24.52], [2.2, 7.1, 25.57], [4.72, 6.04, 26.45], [0.36, 12.22, 2.12], [2.89, 9.15, 3.0], [0.33, 10.23, 4.05], [2.89, 11.27, 5.08], [0.35, 12.32, 6.11], [2.9, 9.25, 7.14], [0.36, 10.3, 8.17], [2.9, 11.35, 9.19], [0.35, 8.28, 10.24], [2.91, 9.36, 11.26], [0.39, 10.4, 12.17], [2.85, 11.55, 13.23], [2.24, 9.55, 15.32], [4.71, 8.39, 16.41], [2.18, 11.44, 17.3], [4.74, 10.36, 18.34], [2.19, 9.32, 19.38], [4.73, 8.26, 20.4], [2.19, 11.33, 21.43], [4.73, 10.28, 22.46], [2.19, 9.22, 23.49], [4.75, 12.3, 24.52], [2.2, 11.22, 25.57], [4.72, 10.16, 26.45], [0.36, 16.33, 2.12], [2.89, 13.27, 3.0], [0.33, 14.35, 4.05], [2.89, 15.39, 5.08], [0.35, 16.44, 6.11], [2.9, 13.37, 7.14], [0.36, 14.42, 8.17], [2.9, 15.47, 9.2], [0.35, 12.39, 10.23], [2.9, 13.47, 11.28], [0.38, 14.52, 12.16], [2.84, 15.68, 13.25], [2.22, 13.64, 15.34], [4.7, 12.51, 16.41], [2.17, 15.56, 17.31], [4.74, 14.48, 18.33], [2.18, 13.43, 19.38], [4.73, 12.38, 20.4], [2.19, 15.44, 21.43], [4.73, 14.4, 22.46], [2.19, 13.34, 23.49], [4.75, 16.41, 24.52], [2.2, 15.33, 25.57], [4.72, 14.28, 26.45], [5.65, -0.73, 14.31]]}, "run_times": ["search for forms and paths on the learned potential PET-MAD (209 atoms): 8,383 s on 16 vCPUs (AMD EPYC).", "r²SCAN relaxations of forms, paths and saddles in the DFT code, 10 runs (209 atoms): 22 to 230 s each on one H100.", "force constants on the learned potential PET-MAD, from which DFT's optimiser starts, 9 runs (209 atoms): 47 to 191 s each on 8 vCPUs (AMD EPYC, Intel Xeon).", "search for forms and paths on the learned potential PET-MAD, 12 runs (129 to 209 atoms): 2 to 2,707 s each on 8 vCPUs (AMD EPYC, Intel Xeon).", "r²SCAN single point, with a search for lower electronic states, in the DFT code, 12 runs (128 to 433 atoms): 41 to 607 s each on one H100.", "PBEsol stresses of the perfect crystal, for its lattice, in the DFT code (2 atoms): 7 s on 16 vCPUs (AMD EPYC).", "PBEsol single point, with a search for lower electronic states, in the DFT code, 5 runs (129 to 209 atoms): 26 to 87 s each on one H100.", "RPBE stresses of the perfect crystal, for its lattice, in the DFT code (2 atoms): 10 s on 16 vCPUs (AMD EPYC).", "RPBE single point, with a search for lower electronic states, in the DFT code, 5 runs (129 to 209 atoms): 26 to 56 s each on one H100.", "PBEsol single point, with a search for lower electronic states, in the DFT code, 2 runs (128 to 208 atoms): 1,284 to 1,589 s each on 16 vCPUs (AMD EPYC, Intel Xeon).", "RPBE single point, with a search for lower electronic states, in the DFT code, 2 runs (128 to 208 atoms): 1,427 to 1,700 s each on 16 vCPUs (AMD EPYC, Intel Xeon).", "r²SCAN relaxations of forms, paths and saddles in the DFT code, 2 runs (129 atoms): 1,440 to 1,776 s each on 8 vCPUs (AMD EPYC 9755).", "r²SCAN relaxation (129 atoms): 271 s on 8 vCPUs (AMD EPYC).", "r²SCAN relaxation (433 atoms): 48 s on one H100."]}